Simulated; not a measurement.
{"material": "Ia-3 Gd₂O₃(110) on R3m RbIO₃(11-20)", "family": "junctions of semiconductors and insulators", "design": {"substrate": "RbIO3", "film": "Gd2O3", "fit": 1}, "method": "One abrupt interface between two stoichiometric slabs in vacuum, at 0 K, with the film strained to the substrate. Indices are on the axes of each space group's standard setting. Each crystal was relaxed beforehand in r²SCAN+rVV10 in VASP. The learned potential PET-MAD ranked its faces and endings, and with D3 chose the arrangement, and but for magnetic metals and some other magnets set the film's thinning and inner displacements and each slab's far face, which DFT holds as they are. r²SCAN+rVV10 in our DFT code (PAW, 480 eV, dipole correction) relaxed up to 6 Å on each side of the interface, and the same atoms of each slab alone, for up to three pairs of endings. The values are those of the pair with the highest work of separation less the cost of its two cuts, which is the potential's less what the bare slabs gain in DFT. Band edges are those of the unstrained bulk crystals in HSE06, plus any spin–orbit shift from r²SCAN in VASP, lined up by the atoms' potentials in each slab's middle, and followed to the interface along any field there.", "check_against_measurements": {"summary": "The valence offsets were compared with published measurements on 103 pairs, whatever face was measured, and the conduction offsets on 40, many of them derived from measured gaps. They were 0.91 and 0.93 eV off (root mean square). Half of the valence offsets were within 0.38 eV, but 19 missed by over 1 eV, and the worst by 3.9 eV. Sorted afterwards, those with a face that is said to be made neutral by a partly filled plane, or with a warning of a field, did no better than predicting no change, and those with a gap of over 6 eV were about 1.2 eV off. The work and the dipole are unchecked. About a fifth of the library was added after this comparison: most of its magnets, ordered alloys and semimetals, every crystal of over 24 atoms, and those with Pr, Nd or a noble gas.", "properties": {"valence offset": {"bar": "missed, with a mean error in a change of 0.92 eV, against a bar of 0.35 and 1.76 for predicting no change", "least_change_taken_as_resolved": "0.95 eV"}, "conduction offset": {"bar": "missed, with a mean error in a change of 0.70 eV, against a bar of 0.35 and 1.42 for predicting no change", "least_change_taken_as_resolved": "0.95 eV"}}}, "known_limit": "Where our DFT code holds a lanthanide's 4f shell in the core, it uses pslibrary's PAW files with an added f projector. That projector was set by agreement with VASP, so a repeat in VASP isn't wholly independent.", "warnings": ["The 4f electrons of Gd are held in the core, as for a trivalent atom, by pslibrary's PAW files with an added f projector that was set by agreement with VASP.", "Only those faces of Gd₂O₃ that have small cells were tried, so it may have one of lower energy.", "Nothing tests how far the two crystals would react in time, or whether this interface could be grown. Other faces, endings or oxygen contents can give very different values."], "caution": "Some of these results are doubtful; see the notes after them.", "substrate": {"formula": "RbIO3", "space_group": "R3m", "lattice_lengths_A": [6.315, 6.315, 7.751], "face": "(11-20)", "cells_in_the_ending": 1, "outer_planes_before_relaxing": "O, RbIO at 1.4 Å, O at 2.8 Å", "on_the_relaxed_bare_face": "each element's outermost atom lies at a depth of 0.0 Å for O, 1.1 Å for I and 1.2 Å for Rb", "hse06_gap_eV": 3.59, "r2scan_rvv10_gap_without_spin_orbit_coupling_eV": 3.05, "spin_orbit_coupling_included": true, "bare_ionisation_energy_eV": 6.67, "bare_electron_affinity_eV": 3.09}, "film": {"formula": "Gd2O3", "space_group": "Ia-3", "lattice_lengths_A": [10.717, 10.717, 10.717], "face": "(110)", "cells_in_the_ending": 1, "outer_planes_before_relaxing": "GdO₃, Gd₃O₂ at 0.4 Å, O at 0.6 Å, Gd₃O₃ at 2.1 Å", "on_the_relaxed_bare_face": "each element's outermost atom lies at a depth of 0.0 Å for O and 0.2 Å for Gd", "note": "The lattice lengths are the unstrained crystal's, and the bare levels the strained film's.", "hse06_gap_eV": 5.39, "r2scan_rvv10_gap_without_spin_orbit_coupling_eV": 4.34, "spin_orbit_coupling_included": true, "bare_ionisation_energy_eV": 5.95, "bare_electron_affinity_eV": 0.55}, "fit": "2 cells of Gd₂O₃(110) on 6 of RbIO₃(11-20), with [001] along [1-10-4], in 169.5 Å² and 380 atoms; the film is strained by +2.3% and +2.1% in the plane and −1.4% along its normal", "values": {"valence_offset_eV": -0.17, "conduction_offset_eV": 1.63, "work_of_separation_J_per_m2": 0.92, "shortest_distance_across_A": 2.1, "interface_dipole_eV": -0.9, "alignment": "straddling (type I), with the lower conduction edge in RbIO₃ and the higher valence edge in RbIO₃"}, "standard_errors": {"work_of_separation_J_per_m2": 0.01, "valence_offset_eV": 0.11, "conduction_offset_eV": 0.11, "interface_dipole_eV": 0.02, "shortest_distance_across_A": 0.03}, "definitions": {"valence_offset_eV": "The film's valence edge less the substrate's.", "conduction_offset_eV": "The film's conduction edge less the substrate's.", "work_of_separation_J_per_m2": "The energy to part the interface into two relaxed slabs, with the film still strained.", "shortest_distance_across_A": "The shortest distance between an atom of the substrate and one of the film.", "interface_dipole_eV": "How far joining raises the film's levels against the substrate's, from where a common vacuum level puts them.", "standard_errors": "Rough allowances for tied endings, a field in a slab, charge in r²SCAN's bands or a semimetal's gap on the k-mesh. They aren't statistical, and leave out the method's own error."}, "search": ["the learned potential PET-MAD, with D3's dispersion, relaxed 32 placings of 2 pairs of endings, and has a work of separation of 1.00 J/m² for this one", "RbIO₃ ends, before relaxing and in one cell of its face, in O, RbIO at 1.4 Å, O at 2.8 Å", "Gd₂O₃ ends, before relaxing and in one cell of its face, in GdO₃, Gd₃O₂ at 0.4 Å, O at 0.6 Å, Gd₃O₃ at 2.1 Å", "the potential has no spin, and was given Y in place of Gd"], "other_endings": ["in the same DFT with Gd₂O₃ ending in Gd₃O₃, GdO₃ at 0.4 Å, GdO₃ at 1.9 Å, Gd₃O₂ at 2.2 Å, which ranks 0.02 J/m² behind: valence offset +0.05 eV, conduction offset +1.86 eV, dipole −0.87 eV and work of separation 0.89 J/m², with a bare ionisation energy of 5.75 eV for Gd₂O₃ and O–I nearest across (its joined cell's furthest atom, of O, moved 2.40 Å; less sure, for a rearranged joined cell and an unsettled relaxation)", "another pair of endings ties with the first, in this ranking or in the potential's alone, so its values could have come first"], "bonding": "shortest distance across 2.10 Å (O–I, the film's atom first); contacts within 1.17 times their covalent radii and 0.7 Å of both atoms' shortest: O–I 1.8 per nm² at 2.10–2.32 Å, Gd–O 6.5 per nm² at 2.31–3.02 Å, O–Rb 2.9 per nm² at 2.93–3.26 Å", "structure": {"cell_A": [[8.95, 6.324, 0.0], [-8.91, 12.648, 0.0], [0.0, 0.0, 50.4]], "symbols": "O Rb I O O O Rb I O O O Rb I O O O Rb I O O O Rb I O O O Rb I O O O Rb I O O O Rb I O O O Rb I O O O Rb I O O O Rb I O O O Rb I O O O Rb I O O O Rb I O O O Rb I O O O Rb I O O O Rb I O O O Rb I O O O Rb I O O O Rb I O O O Rb I O O O Rb I O O O Rb I O O O Rb I O O O Rb I O O O Rb I O O O Rb I O O O Rb I O O O Rb I O O O Rb I O O O Rb I O O O Rb I O O O Rb I O O O Rb I O O O Rb I O O O Rb I O O Gd O O O Gd Gd O O O Gd O Gd O O Gd Gd O O Gd O Gd O O O Gd Gd O O O Gd O Gd O O Gd Gd O O Gd O Gd O O O Gd Gd O O O Gd O Gd O O Gd Gd O O Gd O Gd O O O Gd Gd O O O Gd O Gd O O Gd Gd O O Gd O Gd O O O Gd Gd O O O Gd O Gd O O Gd Gd O O Gd O Gd O O O Gd Gd O O O Gd O Gd O O Gd Gd O O Gd O Gd O O O Gd Gd O O O Gd O Gd O O Gd Gd O O Gd O Gd O O O Gd Gd O O O Gd O Gd O O Gd Gd O O Gd O Gd O O O Gd Gd O O O Gd O Gd O O Gd Gd O O Gd O Gd O O O Gd Gd O O O Gd O Gd O O Gd Gd O O Gd O", "substrate_atoms": 180, "positions_from_the_learned_potential_A": [[-2.18, 8.06, 6.88], [-4.42, 9.55, 8.09], [-2.13, 6.6, 7.94], [-0.32, 12.56, 8.01], [-2.36, 7.41, 9.56], [-2.29, 10.67, 9.73], [4.46, 12.59, 11.18], [-2.16, 9.54, 11.17], [-0.34, 9.31, 11.17], [-2.31, 10.73, 12.55], [-2.31, 7.57, 12.95], [-4.45, 9.49, 14.33], [-2.17, 6.4, 14.33], [-0.35, 12.52, 14.33], [-2.31, 7.57, 15.71], [-2.31, 10.73, 16.11], [-4.45, 6.32, 17.49], [-2.16, 9.56, 17.49], [-0.36, 9.35, 17.49], [-2.31, 10.73, 18.87], [-2.31, 7.57, 19.26], [-4.48, 9.53, 20.51], [-2.23, 6.52, 20.77], [-0.39, 12.53, 20.78], [-2.36, 7.87, 22.0], [-2.0, 10.64, 22.92], [-4.93, 7.74, 23.69], [-2.22, 10.08, 24.64], [-0.49, 9.59, 25.03], [-2.26, 11.75, 25.37], [-2.17, 14.39, 6.88], [4.5, 3.22, 8.09], [-2.11, 12.92, 7.94], [8.61, 6.24, 8.01], [-2.35, 13.73, 9.56], [-2.28, 17.0, 9.73], [-4.47, 12.59, 11.18], [-2.15, 15.86, 11.17], [-0.32, 15.64, 11.17], [-2.29, 17.06, 12.55], [-2.3, 13.9, 12.95], [4.48, 3.16, 14.33], [-2.15, 12.73, 14.33], [8.57, 6.19, 14.33], [-2.3, 13.9, 15.71], [-2.29, 17.06, 16.11], [-4.44, 12.65, 17.49], [-2.15, 15.89, 17.49], [-0.34, 15.68, 17.49], [-2.29, 17.06, 18.87], [-2.3, 13.9, 19.26], [4.37, 3.22, 20.77], [-2.21, 12.77, 20.72], [-0.24, 18.77, 20.48], [-2.44, 13.98, 22.08], [-1.17, 16.54, 23.03], [-4.63, 13.1, 24.14], [-1.95, 15.55, 24.35], [-0.57, 14.52, 24.99], [-1.92, 16.91, 25.57], [2.28, 1.74, 6.88], [0.04, 3.22, 8.09], [-6.58, 12.92, 7.94], [4.14, 6.24, 8.01], [-6.82, 13.73, 9.56], [2.16, 4.35, 9.73], [0.01, 18.91, 11.18], [2.3, 3.22, 11.17], [4.12, 2.99, 11.17], [2.15, 4.41, 12.55], [-6.77, 13.9, 12.95], [0.01, 3.16, 14.33], [-6.62, 12.73, 14.33], [4.11, 6.19, 14.33], [-6.77, 13.9, 15.71], [2.15, 4.41, 16.11], [0.0, 0.0, 17.49], [2.3, 3.24, 17.49], [4.1, 3.03, 17.49], [2.15, 4.41, 18.87], [-6.77, 13.9, 19.26], [0.02, 3.33, 20.42], [-6.59, 12.77, 20.7], [4.14, 6.32, 20.81], [-6.59, 14.05, 22.0], [2.14, 4.53, 22.73], [0.18, 2.07, 23.54], [2.65, 4.44, 24.53], [4.35, 3.78, 24.28], [2.93, 6.27, 24.67], [2.29, 8.06, 6.88], [0.05, 9.55, 8.09], [2.34, 6.6, 7.94], [4.15, 12.56, 8.01], [2.11, 7.41, 9.56], [2.18, 10.67, 9.73], [-0.02, 6.26, 11.18], [2.31, 9.54, 11.17], [4.13, 9.31, 11.17], [2.16, 10.73, 12.55], [2.16, 7.57, 12.95], [0.02, 9.49, 14.33], [2.3, 6.4, 14.33], [4.12, 12.52, 14.33], [2.16, 7.57, 15.71], [2.16, 10.73, 16.11], [0.01, 6.32, 17.49], [2.31, 9.56, 17.49], [4.11, 9.35, 17.49], [2.16, 10.73, 18.87], [2.16, 7.57, 19.26], [-0.07, 9.47, 20.57], [2.31, 6.44, 20.7], [4.1, 12.6, 20.75], [1.95, 7.67, 22.01], [2.23, 10.42, 22.22], [-0.09, 6.79, 23.92], [2.55, 9.31, 23.62], [4.33, 8.95, 23.51], [2.5, 10.65, 24.9], [2.3, 14.39, 6.88], [0.06, 15.87, 8.09], [2.35, 12.92, 7.94], [-4.78, 12.56, 8.01], [2.12, 13.73, 9.56], [-6.76, 10.67, 9.73], [-0.0, 12.59, 11.18], [-6.63, 9.54, 11.17], [-4.8, 9.31, 11.17], [-6.77, 10.73, 12.55], [2.17, 13.9, 12.95], [0.03, 15.81, 14.33], [2.32, 12.73, 14.33], [-4.82, 12.52, 14.33], [2.17, 13.9, 15.71], [-6.77, 10.73, 16.11], [0.03, 12.65, 17.49], [-6.63, 9.56, 17.49], [-4.82, 9.35, 17.49], [-6.77, 10.73, 18.87], [2.17, 13.9, 19.26], [0.09, 15.77, 20.6], [2.28, 12.71, 20.64], [-4.78, 12.45, 20.66], [1.99, 13.89, 22.01], [-7.06, 10.82, 22.51], [0.41, 12.3, 23.69], [-7.49, 10.65, 24.29], [-5.71, 10.34, 24.73], [-7.66, 12.47, 24.61], [6.76, 8.06, 6.88], [4.52, 9.55, 8.09], [6.81, 6.6, 7.94], [-0.33, 6.24, 8.01], [6.58, 7.41, 9.56], [-2.3, 4.35, 9.73], [4.45, 6.26, 11.18], [-2.17, 3.22, 11.17], [-0.35, 2.99, 11.17], [-2.32, 4.41, 12.55], [6.62, 7.57, 12.95], [4.49, 9.49, 14.33], [6.77, 6.4, 14.33], [-0.36, 6.19, 14.33], [6.62, 7.57, 15.71], [-2.32, 4.41, 16.11], [4.48, 6.32, 17.49], [-2.17, 3.24, 17.49], [-0.37, 3.03, 17.49], [-2.32, 4.41, 18.87], [6.62, 7.57, 19.26], [4.61, 9.54, 20.63], [6.89, 6.44, 20.66], [-0.41, 6.22, 20.84], [6.95, 7.68, 22.0], [-2.69, 4.95, 22.8], [5.71, 6.55, 24.25], [-3.04, 4.77, 24.6], [-1.37, 3.98, 24.88], [-2.76, 6.58, 24.98], [-2.0, 9.76, 43.4], [3.92, 12.27, 43.43], [2.35, 6.23, 43.52], [-2.01, 7.54, 43.35], [0.24, 7.02, 43.22], [-4.17, 13.42, 43.23], [-0.08, 4.88, 43.08], [0.06, 9.4, 43.15], [-2.43, 11.98, 43.25], [2.06, 4.05, 43.09], [-5.52, 12.36, 41.96], [-3.57, 7.04, 41.91], [-3.41, 9.43, 41.79], [0.94, 12.08, 41.66], [-1.12, 13.11, 41.69], [3.29, 6.87, 41.63], [-3.24, 4.75, 41.5], [1.1, 7.46, 41.26], [1.24, 9.84, 41.36], [3.14, 4.59, 41.27], [-4.35, 12.92, 39.93], [-0.08, 4.76, 39.9], [-2.49, 7.41, 39.93], [-2.15, 12.06, 39.8], [-2.56, 9.81, 39.72], [1.83, 3.47, 39.73], [-0.31, 9.46, 39.68], [-4.77, 10.74, 39.58], [2.49, 10.68, 39.56], [-0.25, 7.03, 39.52], [3.32, 13.83, 38.25], [-1.34, 3.9, 38.16], [-3.62, 14.0, 38.16], [1.37, 7.65, 38.03], [-3.43, 6.83, 37.93], [1.05, 9.99, 37.93], [0.74, 12.33, 37.84], [-3.21, 9.15, 37.7], [-5.51, 9.76, 37.7], [-1.21, 6.16, 37.61], [2.31, 3.45, 36.29], [-0.36, 9.3, 36.23], [-2.05, 12.46, 36.22], [2.39, 10.55, 36.12], [-4.25, 13.35, 36.06], [0.23, 7.04, 36.06], [-4.68, 11.07, 36.0], [-4.36, 6.24, 35.9], [2.17, 5.73, 35.89], [-2.45, 10.21, 35.84], [-1.08, 5.98, 34.51], [0.87, 10.2, 34.42], [1.05, 3.1, 34.43], [-3.56, 8.91, 34.29], [3.28, 6.83, 34.2], [-1.18, 13.16, 34.19], [1.18, 7.91, 34.1], [-3.43, 13.73, 33.97], [-3.25, 6.62, 33.97], [-1.29, 10.85, 33.88], [0.08, 6.61, 32.56], [-4.54, 11.1, 32.5], [1.99, 10.59, 32.49], [2.3, 5.76, 32.39], [1.88, 3.48, 32.33], [-2.6, 9.78, 32.33], [4.19, 12.6, 32.27], [-0.32, 4.36, 32.17], [-2.01, 7.52, 32.16], [-4.69, 13.37, 32.1], [-1.17, 10.69, 30.84], [3.13, 7.07, 30.73], [0.86, 7.71, 30.77], [-3.1, 4.47, 30.6], [1.06, 10.01, 30.52], [-3.43, 6.81, 30.5], [-3.76, 9.18, 30.4], [1.22, 2.78, 30.29], [-1.02, 12.92, 30.28], [3.28, 9.34, 30.22], [-2.13, 9.8, 28.87], [4.15, 12.41, 28.79], [2.35, 6.06, 28.88], [-2.08, 7.4, 28.78], [0.17, 7.04, 28.67], [-4.17, 13.41, 28.57], [-0.21, 4.71, 28.64], [0.06, 9.4, 28.59], [-2.3, 12.08, 28.52], [1.99, 3.82, 28.44], [-5.51, 12.33, 27.22], [-3.59, 7.07, 27.13], [-3.29, 9.38, 27.0], [0.76, 11.99, 27.04], [-1.11, 3.54, 27.09], [3.16, 6.88, 26.97], [-3.05, 4.76, 26.82], [0.99, 7.49, 26.72], [1.22, 9.78, 26.76], [3.13, 4.5, 26.6], [6.94, 6.6, 43.4], [3.9, 2.79, 43.43], [-6.58, 9.39, 43.52], [-1.99, 17.02, 43.35], [0.26, 16.5, 43.22], [4.76, 10.26, 43.23], [-0.06, 14.37, 43.08], [0.08, 18.89, 43.15], [6.5, 8.82, 43.25], [2.08, 13.54, 43.09], [3.41, 9.2, 41.96], [5.36, 3.87, 41.91], [5.52, 6.27, 41.79], [0.92, 2.59, 41.66], [-1.13, 3.63, 41.69], [-5.64, 10.03, 41.63], [-3.22, 14.23, 41.5], [1.12, 16.94, 41.26], [-7.69, 13.0, 41.36], [3.16, 14.08, 41.27], [4.58, 9.76, 39.93], [-0.06, 14.24, 39.9], [-2.47, 16.89, 39.93], [6.78, 8.9, 39.8], [6.37, 6.64, 39.72], [1.85, 12.96, 39.73], [8.62, 6.3, 39.68], [4.16, 7.58, 39.58], [-6.44, 13.84, 39.56], [-0.23, 16.52, 39.52], [3.3, 4.34, 38.25], [-1.32, 13.39, 38.16], [5.31, 10.84, 38.16], [-7.56, 10.81, 38.03], [-3.41, 16.32, 37.93], [-7.88, 13.15, 37.93], [0.72, 2.85, 37.84], [5.72, 5.99, 37.7], [3.42, 6.6, 37.7], [-1.19, 15.65, 37.61], [2.33, 12.94, 36.29], [8.57, 6.14, 36.23], [-2.07, 2.97, 36.22], [-6.54, 13.71, 36.12], [4.68, 10.18, 36.06], [0.25, 16.52, 36.06], [4.25, 7.91, 36.0], [-4.34, 15.72, 35.9], [2.19, 15.21, 35.89], [6.48, 7.05, 35.84], [-1.06, 15.46, 34.51], [0.86, 0.72, 34.42], [1.07, 12.59, 34.43], [5.38, 5.75, 34.29], [-5.65, 9.99, 34.2], [-1.2, 3.67, 34.19], [-7.75, 11.08, 34.1], [5.5, 10.56, 33.97], [-3.23, 16.11, 33.97], [7.64, 7.69, 33.88], [0.1, 16.1, 32.56], [4.39, 7.94, 32.5], [-6.94, 13.75, 32.49], [2.32, 15.24, 32.39], [1.9, 12.96, 32.33], [6.33, 6.62, 32.33], [4.17, 3.12, 32.27], [-0.3, 13.85, 32.17], [-1.99, 17.01, 32.16], [4.24, 10.21, 32.1], [7.75, 7.49, 30.84], [-5.8, 10.24, 30.73], [0.85, 17.16, 30.73], [-3.07, 13.99, 30.6], [-7.89, 13.12, 30.53], [-3.39, 16.3, 30.52], [5.17, 6.0, 30.45], [1.28, 12.3, 30.26], [-1.09, 3.39, 30.36], [-5.67, 12.51, 30.19], [6.72, 6.56, 28.87], [4.09, 3.0, 28.84], [2.4, 15.62, 28.85], [-2.06, 16.89, 28.79], [0.21, 16.48, 28.61], [4.67, 10.16, 28.59], [-0.19, 14.25, 28.58], [0.11, 18.83, 28.52], [6.63, 8.84, 28.53], [2.03, 13.32, 28.29], [3.26, 9.09, 27.3], [5.3, 3.94, 27.13], [5.32, 6.25, 27.21], [0.84, 2.45, 26.96], [-1.19, 13.15, 26.91], [-5.51, 9.96, 27.0], [-3.04, 14.44, 26.8], [1.21, 16.94, 26.58], [-7.53, 12.9, 26.86], [3.35, 14.09, 26.63]], "relaxed_positions_A": [[-2.18, 8.06, 6.88], [-4.42, 9.55, 8.09], [-2.13, 6.6, 7.94], [-0.32, 12.56, 8.01], [-2.36, 7.41, 9.56], [-2.29, 10.67, 9.73], [4.46, 12.59, 11.18], [-2.16, 9.54, 11.17], [-0.34, 9.31, 11.17], [-2.31, 10.73, 12.55], [-2.31, 7.57, 12.95], [-4.45, 9.49, 14.33], [-2.17, 6.4, 14.33], [-0.35, 12.52, 14.33], [-2.31, 7.57, 15.71], [-2.31, 10.73, 16.11], [-4.45, 6.32, 17.49], [-2.16, 9.56, 17.49], [-0.36, 9.35, 17.49], [-2.31, 10.73, 18.87], [-2.31, 7.57, 19.26], [-4.46, 9.56, 20.58], [-2.23, 6.53, 20.77], [-0.4, 12.53, 20.74], [-2.36, 7.87, 21.98], [-2.1, 10.66, 22.91], [-4.98, 7.71, 23.74], [-2.26, 10.08, 24.63], [-0.52, 9.61, 24.95], [-2.26, 11.74, 25.35], [-2.17, 14.39, 6.88], [4.5, 3.22, 8.09], [-2.11, 12.92, 7.94], [8.61, 6.24, 8.01], [-2.35, 13.73, 9.56], [-2.28, 17.0, 9.73], [-4.47, 12.59, 11.18], [-2.15, 15.86, 11.17], [-0.32, 15.64, 11.17], [-2.29, 17.06, 12.55], [-2.3, 13.9, 12.95], [4.48, 3.16, 14.33], [-2.15, 12.73, 14.33], [8.57, 6.19, 14.33], [-2.3, 13.9, 15.71], [-2.29, 17.06, 16.11], [-4.44, 12.65, 17.49], [-2.15, 15.89, 17.49], [-0.34, 15.68, 17.49], [-2.29, 17.06, 18.87], [-2.3, 13.9, 19.26], [4.39, 3.25, 20.82], [-2.2, 12.78, 20.71], [-0.25, 18.79, 20.46], [-2.4, 13.98, 22.06], [-1.16, 16.56, 23.02], [-4.58, 13.16, 24.21], [-1.92, 15.59, 24.34], [-0.55, 14.54, 24.94], [-1.85, 16.93, 25.56], [2.28, 1.74, 6.88], [0.04, 3.22, 8.09], [-6.58, 12.92, 7.94], [4.14, 6.24, 8.01], [-6.82, 13.73, 9.56], [2.16, 4.35, 9.73], [0.01, 18.91, 11.18], [2.3, 3.22, 11.17], [4.12, 2.99, 11.17], [2.15, 4.41, 12.55], [-6.77, 13.9, 12.95], [0.01, 3.16, 14.33], [-6.62, 12.73, 14.33], [4.11, 6.19, 14.33], [-6.77, 13.9, 15.71], [2.15, 4.41, 16.11], [0.0, 0.0, 17.49], [2.3, 3.24, 17.49], [4.1, 3.03, 17.49], [2.15, 4.41, 18.87], [-6.77, 13.9, 19.26], [0.03, 3.35, 20.44], [-6.58, 12.79, 20.7], [4.13, 6.33, 20.77], [-6.57, 14.07, 21.98], [2.18, 4.56, 22.7], [0.22, 2.11, 23.55], [2.69, 4.48, 24.5], [4.39, 3.84, 24.25], [2.98, 6.29, 24.63], [2.29, 8.06, 6.88], [0.05, 9.55, 8.09], [2.34, 6.6, 7.94], [4.15, 12.56, 8.01], [2.11, 7.41, 9.56], [2.18, 10.67, 9.73], [-0.02, 6.26, 11.18], [2.31, 9.54, 11.17], [4.13, 9.31, 11.17], [2.16, 10.73, 12.55], [2.16, 7.57, 12.95], [0.02, 9.49, 14.33], [2.3, 6.4, 14.33], [4.12, 12.52, 14.33], [2.16, 7.57, 15.71], [2.16, 10.73, 16.11], [0.01, 6.32, 17.49], [2.31, 9.56, 17.49], [4.11, 9.35, 17.49], [2.16, 10.73, 18.87], [2.16, 7.57, 19.26], [-0.07, 9.48, 20.59], [2.31, 6.44, 20.69], [4.09, 12.62, 20.74], [1.94, 7.67, 21.98], [2.23, 10.43, 22.2], [-0.07, 6.79, 23.9], [2.55, 9.34, 23.61], [4.3, 8.97, 23.48], [2.52, 10.67, 24.85], [2.3, 14.39, 6.88], [0.06, 15.87, 8.09], [2.35, 12.92, 7.94], [-4.78, 12.56, 8.01], [2.12, 13.73, 9.56], [-6.76, 10.67, 9.73], [-0.0, 12.59, 11.18], [-6.63, 9.54, 11.17], [-4.8, 9.31, 11.17], [-6.77, 10.73, 12.55], [2.17, 13.9, 12.95], [0.03, 15.81, 14.33], [2.32, 12.73, 14.33], [-4.82, 12.52, 14.33], [2.17, 13.9, 15.71], [-6.77, 10.73, 16.11], [0.03, 12.65, 17.49], [-6.63, 9.56, 17.49], [-4.82, 9.35, 17.49], [-6.77, 10.73, 18.87], [2.17, 13.9, 19.26], [0.1, 15.79, 20.61], [2.28, 12.73, 20.64], [-4.78, 12.48, 20.62], [1.98, 13.9, 21.99], [-7.01, 10.82, 22.49], [0.36, 12.29, 23.66], [-7.44, 10.65, 24.26], [-5.66, 10.38, 24.71], [-7.63, 12.47, 24.56], [6.76, 8.06, 6.88], [4.52, 9.55, 8.09], [6.81, 6.6, 7.94], [-0.33, 6.24, 8.01], [6.58, 7.41, 9.56], [-2.3, 4.35, 9.73], [4.45, 6.26, 11.18], [-2.17, 3.22, 11.17], [-0.35, 2.99, 11.17], [-2.32, 4.41, 12.55], [6.62, 7.57, 12.95], [4.49, 9.49, 14.33], [6.77, 6.4, 14.33], [-0.36, 6.19, 14.33], [6.62, 7.57, 15.71], [-2.32, 4.41, 16.11], [4.48, 6.32, 17.49], [-2.17, 3.24, 17.49], [-0.37, 3.03, 17.49], [-2.32, 4.41, 18.87], [6.62, 7.57, 19.26], [4.63, 9.56, 20.65], [6.9, 6.46, 20.67], [-0.43, 6.23, 20.81], [6.98, 7.72, 21.97], [-2.7, 4.96, 22.76], [5.76, 6.6, 24.25], [-3.03, 4.79, 24.56], [-1.36, 4.02, 24.83], [-2.74, 6.58, 24.93], [-1.98, 9.78, 43.49], [3.94, 12.29, 43.53], [2.36, 6.25, 43.61], [-2.0, 7.55, 43.44], [0.25, 7.03, 43.32], [-4.16, 13.44, 43.32], [-0.06, 4.9, 43.18], [0.07, 9.42, 43.25], [-2.42, 12.0, 43.35], [2.07, 4.07, 43.18], [-5.51, 12.38, 42.05], [-3.56, 7.05, 42.01], [-3.39, 9.45, 41.89], [0.95, 12.1, 41.75], [-1.1, 13.13, 41.78], [3.3, 6.89, 41.73], [-3.23, 4.76, 41.59], [1.11, 7.47, 41.36], [1.25, 9.86, 41.46], [3.16, 4.61, 41.37], [-4.34, 12.94, 40.02], [-0.07, 4.78, 39.99], [-2.48, 7.42, 40.03], [-2.14, 12.08, 39.89], [-2.55, 9.82, 39.82], [1.85, 3.49, 39.83], [-0.3, 9.48, 39.78], [-4.76, 10.76, 39.67], [2.5, 10.7, 39.66], [-0.23, 7.05, 39.61], [3.33, 13.84, 38.34], [-1.33, 3.92, 38.25], [-3.61, 14.02, 38.25], [1.38, 7.67, 38.12], [-3.41, 6.85, 38.03], [1.06, 10.01, 38.03], [0.75, 12.35, 37.93], [-3.2, 9.17, 37.8], [-5.5, 9.78, 37.8], [-1.2, 6.18, 37.71], [2.32, 3.47, 36.38], [-0.35, 9.32, 36.33], [-2.04, 12.48, 36.32], [2.4, 10.56, 36.22], [-4.24, 13.36, 36.16], [0.24, 7.05, 36.16], [-4.67, 11.09, 36.1], [-4.35, 6.25, 36.0], [2.18, 5.74, 35.99], [-2.44, 10.23, 35.93], [-1.07, 5.99, 34.6], [0.89, 10.22, 34.52], [1.06, 3.12, 34.52], [-3.54, 8.93, 34.38], [3.29, 6.85, 34.29], [-1.16, 13.17, 34.29], [1.19, 7.93, 34.2], [-3.41, 13.74, 34.06], [-3.24, 6.64, 34.06], [-1.28, 10.87, 33.98], [0.1, 6.63, 32.65], [-4.53, 11.12, 32.59], [2.0, 10.6, 32.59], [2.32, 5.78, 32.48], [1.89, 3.5, 32.43], [-2.59, 9.8, 32.42], [4.2, 12.62, 32.37], [-0.31, 4.38, 32.26], [-2.0, 7.54, 32.25], [-4.68, 13.39, 32.2], [-1.16, 10.71, 30.88], [3.14, 7.08, 30.79], [0.86, 7.71, 30.8], [-3.1, 4.51, 30.65], [1.07, 10.03, 30.57], [-3.43, 6.84, 30.56], [-3.75, 9.2, 30.43], [1.24, 2.81, 30.33], [-1.0, 12.95, 30.33], [3.29, 9.34, 30.27], [-2.12, 9.82, 28.91], [4.16, 12.43, 28.8], [2.37, 6.08, 28.88], [-2.08, 7.42, 28.81], [0.18, 7.05, 28.7], [-4.16, 13.44, 28.61], [-0.22, 4.72, 28.66], [0.08, 9.42, 28.6], [-2.3, 12.1, 28.53], [2.0, 3.84, 28.46], [-5.52, 12.36, 27.23], [-3.55, 7.07, 27.11], [-3.21, 9.41, 26.92], [0.77, 12.01, 27.01], [-1.11, 3.56, 27.08], [3.17, 6.91, 26.95], [-3.07, 4.77, 26.77], [0.97, 7.48, 26.68], [1.18, 9.79, 26.72], [3.13, 4.52, 26.55], [6.95, 6.61, 43.49], [3.92, 2.81, 43.53], [-6.57, 9.41, 43.61], [-1.98, 17.04, 43.44], [0.27, 16.52, 43.32], [4.77, 10.28, 43.32], [-0.04, 14.39, 43.18], [0.09, 18.91, 43.25], [6.51, 8.84, 43.35], [2.09, 13.56, 43.18], [3.42, 9.22, 42.05], [5.37, 3.89, 42.01], [5.54, 6.29, 41.89], [0.93, 2.61, 41.75], [-1.12, 3.65, 41.78], [-5.63, 10.05, 41.73], [-3.21, 14.25, 41.59], [1.13, 16.96, 41.36], [-7.68, 13.02, 41.46], [3.18, 14.1, 41.37], [4.59, 9.78, 40.02], [-0.05, 14.26, 39.99], [-2.46, 16.91, 40.03], [6.79, 8.91, 39.89], [6.38, 6.66, 39.82], [1.86, 12.98, 39.83], [8.63, 6.32, 39.78], [4.17, 7.59, 39.67], [-6.43, 13.86, 39.66], [-0.21, 16.54, 39.61], [3.31, 4.36, 38.34], [-1.31, 13.41, 38.25], [5.32, 10.86, 38.25], [-7.55, 10.83, 38.12], [-3.39, 16.34, 38.03], [-7.87, 13.17, 38.03], [0.73, 2.87, 37.93], [5.73, 6.0, 37.8], [3.43, 6.62, 37.8], [-1.18, 15.66, 37.71], [2.34, 12.95, 36.38], [8.58, 6.16, 36.33], [-2.06, 2.99, 36.32], [-6.53, 13.73, 36.22], [4.69, 10.2, 36.16], [0.26, 16.54, 36.16], [4.26, 7.92, 36.1], [-4.33, 15.74, 36.0], [2.2, 15.23, 35.99], [6.49, 7.07, 35.93], [-1.05, 15.48, 34.6], [0.87, 0.73, 34.52], [1.08, 12.6, 34.52], [5.39, 5.77, 34.38], [-5.64, 10.01, 34.29], [-1.18, 3.69, 34.29], [-7.74, 11.09, 34.2], [5.52, 10.58, 34.06], [-3.22, 16.13, 34.06], [7.65, 7.7, 33.98], [0.12, 16.11, 32.65], [4.4, 7.95, 32.59], [-6.93, 13.77, 32.59], [2.34, 15.26, 32.48], [1.91, 12.98, 32.43], [6.34, 6.64, 32.42], [4.18, 3.13, 32.37], [-0.29, 13.87, 32.26], [-1.98, 17.02, 32.25], [4.25, 10.23, 32.2], [7.77, 7.52, 30.88], [-5.79, 10.25, 30.79], [0.85, 17.16, 30.76], [-3.06, 14.01, 30.66], [-7.88, 13.14, 30.59], [-3.38, 16.32, 30.58], [5.18, 6.01, 30.49], [1.31, 12.33, 30.31], [-1.08, 3.42, 30.41], [-5.65, 12.51, 30.23], [6.73, 6.58, 28.91], [4.1, 3.02, 28.85], [2.42, 15.62, 28.86], [-2.05, 16.9, 28.8], [0.22, 16.5, 28.62], [4.67, 10.18, 28.63], [-0.19, 14.25, 28.6], [0.11, 18.86, 28.54], [6.62, 8.88, 28.56], [2.04, 13.34, 28.31], [3.22, 9.13, 27.32], [5.32, 3.97, 27.12], [5.37, 6.3, 27.17], [0.86, 2.5, 26.93], [-1.18, 13.17, 26.9], [-5.47, 10.0, 27.01], [-3.05, 14.45, 26.74], [1.24, 16.94, 26.56], [-7.54, 12.92, 26.83], [3.38, 14.11, 26.6]], "largest_force_eV_per_A": 0.013}, "notes_on_the_results": {"warnings": ["The joined cell has rearranged, moving an atom of O in RbIO₃ by 2.2 Å, and another search could end elsewhere."]}, "run_times": ["structure search with the learned potential PET-MAD and D3 (380 atoms): 1,622 s on 16 vCPUs (AMD EPYC).", "r²SCAN+rVV10 potentials and edges of a bulk crystal in our DFT code (5 atoms): 5 s on 16 vCPUs (AMD EPYC).", "HSE06 band edges of a bulk crystal in our DFT code (5 atoms): 7 s on 16 vCPUs (AMD EPYC).", "r²SCAN+rVV10 potentials and edges of a bulk crystal in our DFT code (40 atoms): 15 s on 16 vCPUs (AMD EPYC).", "HSE06 band edges of a bulk crystal in our DFT code (40 atoms): 206 s on 60 vCPUs (AMD EPYC).", "r²SCAN+rVV10 relaxation of a slab in our DFT code, 5 runs (380 atoms): 3,626 to 7,989 s each on 60 vCPUs (AMD EPYC, Intel Xeon).", "r²SCAN+rVV10 single point of a slab in our DFT code, 2 runs (380 atoms): 945 to 1,760 s each on 60 vCPUs (AMD EPYC, Intel Xeon).", "r²SCAN+rVV10 relaxation of a slab in our DFT code (180 atoms): 564 s on 16 vCPUs (Intel Xeon).", "r²SCAN+rVV10 single point of a slab in our DFT code (180 atoms): 217 s on 16 vCPUs (Intel Xeon).", "r²SCAN+rVV10 relaxation of a slab in our DFT code, 2 runs (200 atoms): 1,646 to 1,658 s each on 16 vCPUs (AMD EPYC).", "r²SCAN+rVV10 single point of a slab in our DFT code, 2 runs (200 atoms): 545 to 713 s each on 16 vCPUs (AMD EPYC, Intel Xeon)."]}